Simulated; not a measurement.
{"series": "Adsorption of the methylaluminium chlorides on hydroxylated wurtzite ZnO(10-10), with 3.0 terminal OH, 3.0 bridging OH and 3.0 H₂O per nm²", "what_changes": "the number of Cl", "about": "These values are gathered from the members' own records, and the series may have further members that aren't given here. A pair of members is compared in the methods that have both. The methods disagree on it if two put it in opposite orders, each by more than any stated margin, and it's otherwise too close to tell if one is within that margin. Signs are counted likewise. A percentage is null where the mean size is within the margin. Agreement between methods doesn't show that they're right.", "quantities": [{"quantity": "adsorption energy, in eV", "methods_and_checks": ["Plane-wave PAW DFT, with one adsorbate in a periodic slab's cell. A learned potential proposed the poses, r²SCAN+rVV10 relaxed the best, and the other functionals took its lowest structure, which they relaxed again on metals and left as it was elsewhere, so another form may be lower in them. Each value is for the lowest structure found in which the adsorbate stays whole, counted from the clean slab and the free adsorbate, and is negative for binding. A member that reacted in every start, or in effect in its lowest structure, is missing. Reactions weren't searched for and no barrier was calculated, so a member with no remark on a lower product may be only metastable too. Members can also differ in their cell, as each one's coverage shows, and unlike surfaces in their slab's thickness and in how fully they're ended."], "members": [{"member": "AlMe3", "note": "0.7 per nm²; Al bonded to the surface's O at 1.87 Å, with 1 O–H bond of the slab opened; counted from the monomer, though its vapour can be largely dimers; its class is unchecked against measurements", "r²SCAN+rVV10": -1.63, "rev-vdW-DF2": -1.35, "RPBE-D3": -1.47, "HSE06-D3": -1.62, "ωB97M-V": -1.59}, {"member": "AlMe2Cl", "note": "0.7 per nm²; Al bonded to the surface's O at 1.82 Å, hydrogen-bonded, with 1 O–H bond of the slab opened; counted from the monomer, though its vapour can be largely dimers; its class is unchecked against measurements", "r²SCAN+rVV10": -2.08, "rev-vdW-DF2": -1.76, "RPBE-D3": -1.78, "HSE06-D3": -2.08, "ωB97M-V": -2.05}, {"member": "AlCl3", "note": "0.7 per nm²; Al bonded to the surface's O at 1.84 Å, hydrogen-bonded, with 1 O–H bond of the slab opened; counted from the monomer, though its vapour can be largely dimers; its class is unchecked against measurements", "r²SCAN+rVV10": -2.71, "rev-vdW-DF2": -2.23, "RPBE-D3": -2.13, "HSE06-D3": -2.74, "ωB97M-V": -2.72}], "agreement": {"margin": 0.05, "all methods": {"on_each_member's_sign": {"agree": 3, "disagree": 0}, "on_each_pair's_order": {"agree": 3, "disagree": 0}}, "rev-vdW-DF2 against r²SCAN+rVV10": {"on_each_member's_sign": {"agree": 3, "disagree": 0}, "on_each_pair's_order": {"agree": 3, "disagree": 0}, "mean_difference": 0.36, "mean_absolute_difference_as_percent_of_the_mean_size": 16.8, "mean_absolute_difference_in_changes_between_members_as_percent_of_their_mean_size": 18.5}, "RPBE-D3 against r²SCAN+rVV10": {"on_each_member's_sign": {"agree": 3, "disagree": 0}, "on_each_pair's_order": {"agree": 3, "disagree": 0}, "mean_difference": 0.347, "mean_absolute_difference_as_percent_of_the_mean_size": 16.2, "mean_absolute_difference_in_changes_between_members_as_percent_of_their_mean_size": 38.9}, "HSE06-D3 against r²SCAN+rVV10": {"on_each_member's_sign": {"agree": 3, "disagree": 0}, "on_each_pair's_order": {"agree": 3, "disagree": 0}, "mean_difference": -0.00667, "mean_absolute_difference_as_percent_of_the_mean_size": 0.6, "mean_absolute_difference_in_changes_between_members_as_percent_of_their_mean_size": 3.7}, "ωB97M-V against r²SCAN+rVV10": {"on_each_member's_sign": {"agree": 3, "disagree": 0}, "on_each_pair's_order": {"agree": 3, "disagree": 0}, "mean_difference": 0.02, "mean_absolute_difference_as_percent_of_the_mean_size": 1.2, "mean_absolute_difference_in_changes_between_members_as_percent_of_their_mean_size": 4.6}}}]}